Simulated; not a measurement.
{"material": "I-42d ZnSnSb₂(110) on Pmc2₁ ScAlN₂(100) [wurtzite (11-20)]", "family": "junctions of semiconductors and insulators", "design": {"substrate": "ScAlN2", "film": "ZnSnSb2", "fit": 1}, "method": "One abrupt interface between two stoichiometric slabs in vacuum, at 0 K, with the film strained to the substrate. Indices are on the axes of each space group's standard setting. Each crystal was relaxed beforehand in r²SCAN+rVV10 in VASP. The learned potential PET-MAD ranked its faces and endings, and with D3 chose the arrangement, and but for magnetic metals and some other magnets set the film's thinning and inner displacements and each slab's far face, which DFT holds as they are. r²SCAN+rVV10 in our DFT code (PAW, 480 eV, dipole correction) relaxed up to 6 Å on each side of the interface, and the same atoms of each slab alone, for up to three pairs of endings. The values are those of the pair with the highest work of separation less the cost of its two cuts, which is the potential's less what the bare slabs gain in DFT. Band edges are those of the unstrained bulk crystals in HSE06, plus any spin–orbit shift from r²SCAN in VASP, lined up by the atoms' potentials in each slab's middle, and followed to the interface along any field there.", "check_against_measurements": {"summary": "The valence offsets were compared with published measurements on 103 pairs, whatever face was measured, and the conduction offsets on 40, many of them derived from measured gaps. They were 0.91 and 0.93 eV off (root mean square). Half of the valence offsets were within 0.38 eV, but 19 missed by over 1 eV, and the worst by 3.9 eV. Sorted afterwards, those with a face that is said to be made neutral by a partly filled plane, or with a warning of a field, did no better than predicting no change, and those with a gap of over 6 eV were about 1.2 eV off. The work and the dipole are unchecked. About a fifth of the library was added after this comparison: most of its magnets, ordered alloys and semimetals, every crystal of over 24 atoms, and those with Pr, Nd or a noble gas.", "properties": {"valence offset": {"bar": "missed, with a mean error in a change of 0.92 eV, against a bar of 0.35 and 1.76 for predicting no change", "least_change_taken_as_resolved": "0.95 eV"}, "conduction offset": {"bar": "missed, with a mean error in a change of 0.70 eV, against a bar of 0.35 and 1.42 for predicting no change", "least_change_taken_as_resolved": "0.95 eV"}}}, "warnings": ["ScAlN₂ is a small ordered cell, which stands for a crystal whose mixed atoms are usually disordered. Its gap and band edges may differ from a random one's by a few tenths of an eV.", "Nothing tests whether the two crystals would react, or whether this interface could be grown. Other faces, endings or oxygen contents can give very different values."], "caution": "Some of these results are doubtful; see the notes after them.", "substrate": {"formula": "ScAlN2", "space_group": "Pmc2_1", "lattice_lengths_A": [3.322, 5.916, 4.934], "face": "(100)", "cells_in_the_ending": 1, "outer_planes_before_relaxing": "Sc₂N₂, Al₂N₂ at 1.7 Å", "hse06_gap_eV": 4.21, "r2scan_rvv10_gap_without_spin_orbit_coupling_eV": 3.37, "spin_orbit_coupling_included": false, "bare_ionisation_energy_eV": 3.92, "bare_electron_affinity_eV": -0.29}, "film": {"formula": "ZnSnSb2", "space_group": "I-42d", "lattice_lengths_A": [6.287, 6.287, 12.616], "face": "(110)", "cells_in_the_ending": 1, "outer_planes_before_relaxing": "ZnSnSb₂, ZnSnSb₂ at 2.3 Å", "note": "The lattice lengths are the unstrained crystal's, and the bare levels the strained film's.", "hse06_gap_eV": 0.36, "r2scan_rvv10_gap_without_spin_orbit_coupling_eV": 0.23, "spin_orbit_coupling_included": true, "bare_ionisation_energy_eV": 4.64, "bare_electron_affinity_eV": 4.28}, "fit": "2 cells of ZnSnSb₂(110) on 4 of ScAlN₂(100), with [1-1-1] along [01-1], in 116.7 Å² and 272 atoms; the film is strained by +4.4% and −0.3% in the plane and −0.8% along its normal", "values": {"valence_offset_eV": 2.02, "conduction_offset_eV": -1.83, "work_of_separation_J_per_m2": 1.05, "shortest_distance_across_A": 2.02, "interface_dipole_eV": 2.74, "alignment": "straddling (type I), with the lower conduction edge in ZnSnSb₂ and the higher valence edge in ZnSnSb₂"}, "standard_errors": {}, "definitions": {"valence_offset_eV": "The film's valence edge less the substrate's.", "conduction_offset_eV": "The film's conduction edge less the substrate's.", "work_of_separation_J_per_m2": "The energy to part the interface into two relaxed slabs, with the film still strained.", "shortest_distance_across_A": "The shortest distance between an atom of the substrate and one of the film.", "interface_dipole_eV": "How far joining raises the film's levels against the substrate's, from where a common vacuum level puts them."}, "search": ["the learned potential PET-MAD, with D3's dispersion, relaxed 32 placings of 2 pairs of endings, and has a work of separation of 0.99 J/m² for this one", "ScAlN₂ ends, before relaxing and in one cell of its face, in Sc₂N₂, Al₂N₂ at 1.7 Å", "ZnSnSb₂ ends, before relaxing and in one cell of its face, in ZnSnSb₂, ZnSnSb₂ at 2.3 Å", "ScAlN₂'s indices are on its ordered cell's axes, and its (100) is the (11-20) face of its parent wurtzite"], "other_endings": ["in the same DFT with ScAlN₂ ending in Al₂N₂, Sc₂N₂ at 1.7 Å, which ranks 0.19 J/m² behind: valence offset +2.64 eV, conduction offset −1.20 eV, dipole +0.45 eV and work of separation 0.87 J/m² (its joined cell's furthest atom, of Zn, moved 1.43 Å; less sure, for a field in a slab and a rearranged joined cell)"], "bonding": "shortest distance across 2.02 Å (Zn–N, the film's atom first); contacts within 1.17 times their covalent radii and 0.7 Å of both atoms' shortest: Zn–N 0.9 per nm² at 2.02 Å, Sb–N 1.7 per nm² at 2.10–2.22 Å, Sn–N 1.7 per nm² at 2.17–2.22 Å, Sb–Sc 3.4 per nm² at 2.91–3.38 Å, Zn–Sc 1.7 per nm² at 3.19–3.26 Å", "structure": {"cell_A": [[4.934, 5.916, 0.0], [-9.868, 11.831, 0.0], [0.0, 0.0, 53.76]], "symbols": "Al Al N N Sc Sc N N Al Al N N Sc Sc N N Al Al N N Sc Sc N N Al Al N N Sc Sc N N Al Al N N Sc Sc N N Al Al N N Sc Sc N N Al Al N N Sc Sc N N Al Al N N Sc Sc N N Al Al N N Sc Sc N N Al Al N N Sc Sc N N Al Al N N Sc Sc N N Al Al N N Sc Sc N N Al Al N N Sc Sc N N Al Al N N Sc Sc N N Al Al N N Sc Sc N N Al Al N N Sc Sc N N Al Al N N Sc Sc N N Al Al N N Sc Sc N N Al Al N N Sc Sc N N Al Al N N Sc Sc N N Al Al N N Sc Sc N N Al Al N N Sc Sc N N Al Al N N Sc Sc N N Al Al N N Sc Sc N N Sb Zn Sn Sb Sb Zn Sn Sb Sb Zn Sn Sb Sb Zn Sn Sb Sb Zn Sn Sb Sb Zn Sn Sb Sb Zn Sn Sb Sb Zn Sn Sb Sb Zn Sn Sb Sb Zn Sn Sb Sb Zn Sn Sb Sb Zn Sn Sb Sb Zn Sn Sb Sb Zn Sn Sb Sb Zn Sn Sb Sb Zn Sn Sb Sb Zn Sn Sb Sb Zn Sn Sb Sb Zn Sn Sb Sb Zn Sn Sb", "substrate_atoms": 192, "positions_from_the_learned_potential_A": [[-2.3, 9.6, 7.06], [-4.77, 8.14, 7.06], [-0.55, 9.75, 6.75], [-3.02, 8.0, 6.75], [-0.01, 10.83, 8.37], [-2.48, 6.92, 8.37], [-2.8, 10.73, 8.45], [-0.34, 7.02, 8.45], [-2.38, 9.81, 10.11], [-4.85, 7.94, 10.11], [-0.5, 9.72, 10.05], [-2.96, 8.03, 10.06], [-0.0, 10.79, 11.73], [-2.47, 6.95, 11.73], [-2.77, 10.75, 11.73], [-0.31, 7.0, 11.73], [-2.38, 9.82, 13.4], [-4.84, 7.93, 13.4], [-0.5, 9.7, 13.4], [-2.96, 8.05, 13.4], [-0.0, 10.79, 15.06], [-2.47, 6.95, 15.06], [-2.77, 10.75, 15.06], [-0.31, 7.0, 15.06], [-2.38, 9.82, 16.72], [-4.84, 7.93, 16.72], [-0.5, 9.7, 16.72], [-2.96, 8.05, 16.72], [-0.0, 10.79, 18.38], [-2.47, 6.95, 18.38], [-2.77, 10.75, 18.38], [-0.31, 7.0, 18.38], [-2.38, 9.82, 20.04], [-4.84, 7.93, 20.04], [-0.5, 9.7, 20.04], [-2.96, 8.05, 20.04], [-0.02, 10.79, 21.73], [-2.45, 6.97, 21.72], [-2.81, 10.73, 21.64], [-0.29, 7.01, 21.73], [-2.46, 9.8, 23.28], [-4.94, 7.95, 23.24], [-0.58, 9.65, 23.39], [-3.04, 8.01, 23.43], [-0.42, 10.71, 25.13], [-3.22, 6.94, 25.14], [-2.81, 10.94, 24.73], [0.12, 6.95, 25.03], [-7.23, 9.6, 7.06], [-4.77, 14.06, 7.06], [-5.48, 9.75, 6.75], [-3.02, 13.91, 6.75], [-4.95, 10.83, 8.37], [-2.48, 12.83, 8.37], [-7.74, 10.73, 8.45], [-5.27, 7.02, 8.45], [-7.31, 9.81, 10.11], [-4.85, 13.86, 10.11], [-5.43, 9.72, 10.05], [-2.96, 13.94, 10.06], [-4.94, 10.79, 11.73], [-2.47, 12.87, 11.73], [-7.71, 10.75, 11.73], [-5.24, 7.0, 11.73], [-7.31, 9.82, 13.4], [-4.84, 13.84, 13.4], [-5.43, 9.7, 13.4], [-2.96, 13.96, 13.4], [-4.94, 10.79, 15.06], [-2.47, 12.87, 15.06], [-7.71, 10.75, 15.06], [-5.24, 7.0, 15.06], [-7.31, 9.82, 16.72], [-4.84, 13.84, 16.72], [-5.43, 9.7, 16.72], [-2.96, 13.96, 16.72], [-4.94, 10.79, 18.38], [-2.47, 12.87, 18.38], [-7.71, 10.75, 18.38], [-5.24, 7.0, 18.38], [-7.31, 9.82, 20.04], [-4.84, 13.84, 20.04], [-5.43, 9.7, 20.04], [-2.96, 13.96, 20.04], [-4.97, 10.81, 21.69], [-2.51, 12.85, 21.7], [-7.69, 10.78, 21.67], [-5.29, 7.0, 21.64], [-7.35, 9.86, 23.32], [-4.84, 13.84, 23.34], [-5.46, 9.76, 23.43], [-2.95, 13.98, 23.39], [-4.83, 10.85, 25.06], [-2.36, 12.96, 25.07], [-7.93, 10.87, 24.84], [-5.25, 6.83, 24.75], [2.63, 3.69, 7.06], [0.17, 2.23, 7.06], [-5.48, 15.67, 6.75], [-7.95, 13.91, 6.75], [-4.95, 16.75, 8.37], [-7.41, 12.83, 8.37], [2.13, 4.82, 8.45], [-5.27, 12.93, 8.45], [2.55, 3.89, 10.11], [0.09, 2.03, 10.11], [-5.43, 15.63, 10.05], [-7.9, 13.94, 10.06], [-4.94, 16.71, 11.73], [-7.4, 12.87, 11.73], [2.16, 4.83, 11.73], [-5.24, 12.92, 11.73], [2.56, 3.9, 13.4], [0.09, 2.01, 13.4], [-5.43, 15.62, 13.4], [-7.9, 13.96, 13.4], [-4.94, 16.71, 15.06], [-7.4, 12.87, 15.06], [2.16, 4.83, 15.06], [-5.24, 12.92, 15.06], [2.56, 3.9, 16.72], [0.09, 2.01, 16.72], [-5.43, 15.62, 16.72], [-7.9, 13.96, 16.72], [-4.94, 16.71, 18.38], [-7.4, 12.87, 18.38], [2.16, 4.83, 18.38], [-5.24, 12.92, 18.38], [2.56, 3.9, 20.04], [0.09, 2.01, 20.04], [-5.43, 15.62, 20.04], [-7.9, 13.96, 20.04], [-4.9, 16.74, 21.66], [-7.41, 12.9, 21.71], [2.13, 4.84, 21.61], [-5.24, 12.92, 21.7], [2.61, 3.93, 23.2], [0.03, 2.08, 23.37], [-5.4, 15.61, 23.3], [-7.94, 14.02, 23.4], [-5.24, 16.77, 24.99], [-7.63, 12.89, 25.07], [2.4, 5.14, 24.62], [-5.37, 12.9, 24.97], [-2.3, 3.69, 7.06], [0.17, 8.14, 7.06], [-0.55, 3.84, 6.75], [1.92, 8.0, 6.75], [-0.01, 4.91, 8.37], [2.46, 6.92, 8.37], [-2.8, 4.82, 8.45], [-0.34, 1.1, 8.45], [-2.38, 3.89, 10.11], [0.09, 7.94, 10.11], [-0.5, 3.8, 10.05], [1.97, 8.03, 10.06], [-0.0, 4.88, 11.73], [2.46, 6.95, 11.73], [-2.77, 4.83, 11.73], [-0.31, 1.09, 11.73], [-2.38, 3.9, 13.4], [0.09, 7.93, 13.4], [-0.5, 3.78, 13.4], [1.97, 8.05, 13.4], [-0.0, 4.88, 15.06], [2.46, 6.95, 15.06], [-2.77, 4.83, 15.06], [-0.31, 1.09, 15.06], [-2.38, 3.9, 16.72], [0.09, 7.93, 16.72], [-0.5, 3.78, 16.72], [1.97, 8.05, 16.72], [-0.0, 4.88, 18.38], [2.46, 6.95, 18.38], [-2.77, 4.83, 18.38], [-0.31, 1.09, 18.38], [-2.38, 3.9, 20.04], [0.09, 7.93, 20.04], [-0.5, 3.78, 20.04], [1.97, 8.05, 20.04], [-0.02, 4.89, 21.71], [2.46, 6.96, 21.71], [-2.78, 4.87, 21.71], [-0.31, 1.12, 21.72], [-2.4, 4.01, 23.39], [0.13, 7.94, 23.37], [-0.51, 3.9, 23.49], [2.02, 8.14, 23.35], [0.45, 4.84, 25.07], [2.41, 7.12, 25.04], [-3.14, 4.87, 24.99], [-0.32, 1.1, 24.99], [-2.79, 4.37, 46.99], [1.56, 7.73, 46.25], [2.76, 3.45, 46.26], [3.43, 6.02, 47.01], [-0.53, 7.48, 44.69], [-0.21, 0.28, 44.7], [-1.34, 4.75, 44.59], [0.75, 2.77, 44.44], [3.26, 5.77, 42.51], [2.33, 3.27, 42.38], [1.11, 7.71, 42.38], [-2.97, 4.51, 42.27], [0.73, 3.03, 40.29], [-1.37, 4.75, 40.18], [-0.12, 0.31, 40.17], [-0.44, 7.24, 40.06], [-2.91, 4.29, 38.09], [1.1, 7.71, 37.97], [2.35, 3.27, 37.97], [3.2, 5.99, 37.86], [-0.51, 7.47, 35.88], [-0.13, 0.31, 35.77], [-1.35, 4.75, 35.77], [0.79, 2.8, 35.65], [3.25, 5.76, 33.68], [2.33, 3.27, 33.56], [1.11, 7.71, 33.56], [-2.97, 4.51, 33.45], [0.71, 3.14, 31.53], [-1.43, 4.74, 31.33], [-0.1, 0.43, 31.35], [-0.53, 7.21, 31.24], [-3.08, 4.2, 29.33], [1.0, 7.6, 29.13], [-7.09, 15.11, 29.61], [3.27, 6.1, 28.97], [-0.67, 7.09, 26.97], [-0.27, 1.38, 26.98], [-1.99, 4.27, 26.73], [1.6, 3.07, 27.16], [-5.26, 13.24, 46.99], [-5.84, 10.69, 46.25], [-4.64, 6.41, 46.26], [-3.97, 8.98, 47.01], [-7.93, 10.43, 44.69], [-2.68, 9.15, 44.7], [-3.81, 13.62, 44.59], [-1.72, 11.65, 44.44], [-4.14, 8.73, 42.51], [-5.07, 6.23, 42.38], [-6.29, 10.67, 42.38], [-5.44, 13.39, 42.27], [-1.74, 11.91, 40.29], [-3.83, 13.62, 40.18], [-2.59, 9.19, 40.17], [-7.85, 10.2, 40.06], [-5.38, 13.16, 38.09], [-6.3, 10.67, 37.97], [-5.05, 6.23, 37.97], [-4.2, 8.95, 37.86], [-7.91, 10.43, 35.88], [-2.6, 9.19, 35.77], [-3.82, 13.62, 35.77], [-1.68, 11.68, 35.65], [-4.15, 8.72, 33.68], [-5.07, 6.23, 33.56], [-6.29, 10.67, 33.56], [-5.44, 13.39, 33.45], [-1.83, 11.87, 31.68], [-3.77, 13.68, 31.42], [-2.65, 9.18, 31.32], [-7.85, 10.27, 31.17], [-5.06, 13.03, 29.18], [-6.45, 10.76, 28.94], [-5.09, 6.17, 29.47], [-4.34, 8.86, 29.01], [-7.34, 9.74, 26.6], [-2.29, 9.1, 27.41], [-5.24, 14.28, 26.65], [-2.14, 11.63, 27.66]], "relaxed_positions_A": [[-2.3, 9.6, 7.06], [-4.77, 8.14, 7.06], [-0.55, 9.75, 6.75], [-3.02, 8.0, 6.75], [-0.01, 10.83, 8.37], [-2.48, 6.92, 8.37], [-2.8, 10.73, 8.45], [-0.34, 7.02, 8.45], [-2.38, 9.81, 10.11], [-4.85, 7.94, 10.11], [-0.5, 9.72, 10.05], [-2.96, 8.03, 10.06], [-0.0, 10.79, 11.73], [-2.47, 6.95, 11.73], [-2.77, 10.75, 11.73], [-0.31, 7.0, 11.73], [-2.38, 9.82, 13.4], [-4.84, 7.93, 13.4], [-0.5, 9.7, 13.4], [-2.96, 8.05, 13.4], [-0.0, 10.79, 15.06], [-2.47, 6.95, 15.06], [-2.77, 10.75, 15.06], [-0.31, 7.0, 15.06], [-2.38, 9.82, 16.72], [-4.84, 7.93, 16.72], [-0.5, 9.7, 16.72], [-2.96, 8.05, 16.72], [-0.0, 10.79, 18.38], [-2.47, 6.95, 18.38], [-2.77, 10.75, 18.38], [-0.31, 7.0, 18.38], [-2.38, 9.82, 20.04], [-4.84, 7.93, 20.04], [-0.5, 9.7, 20.04], [-2.96, 8.05, 20.04], [-0.03, 10.78, 21.75], [-2.46, 6.96, 21.73], [-2.82, 10.72, 21.65], [-0.29, 6.99, 21.73], [-2.48, 9.76, 23.28], [-4.97, 7.93, 23.22], [-0.59, 9.61, 23.38], [-3.07, 7.98, 23.42], [-0.45, 10.65, 25.11], [-3.29, 6.92, 25.15], [-2.8, 10.84, 24.79], [0.16, 6.93, 25.05], [-7.23, 9.6, 7.06], [-4.77, 14.06, 7.06], [-5.48, 9.75, 6.75], [-3.02, 13.91, 6.75], [-4.95, 10.83, 8.37], [-2.48, 12.83, 8.37], [-7.74, 10.73, 8.45], [-5.27, 7.02, 8.45], [-7.31, 9.81, 10.11], [-4.85, 13.86, 10.11], [-5.43, 9.72, 10.05], [-2.96, 13.94, 10.06], [-4.94, 10.79, 11.73], [-2.47, 12.87, 11.73], [-7.71, 10.75, 11.73], [-5.24, 7.0, 11.73], [-7.31, 9.82, 13.4], [-4.84, 13.84, 13.4], [-5.43, 9.7, 13.4], [-2.96, 13.96, 13.4], [-4.94, 10.79, 15.06], [-2.47, 12.87, 15.06], [-7.71, 10.75, 15.06], [-5.24, 7.0, 15.06], [-7.31, 9.82, 16.72], [-4.84, 13.84, 16.72], [-5.43, 9.7, 16.72], [-2.96, 13.96, 16.72], [-4.94, 10.79, 18.38], [-2.47, 12.87, 18.38], [-7.71, 10.75, 18.38], [-5.24, 7.0, 18.38], [-7.31, 9.82, 20.04], [-4.84, 13.84, 20.04], [-5.43, 9.7, 20.04], [-2.96, 13.96, 20.04], [-4.98, 10.81, 21.69], [-2.52, 12.84, 21.7], [-7.7, 10.78, 21.66], [-5.31, 6.98, 21.61], [-7.35, 9.85, 23.32], [-4.84, 13.85, 23.33], [-5.46, 9.74, 23.39], [-2.95, 13.98, 23.37], [-4.87, 10.84, 25.04], [-2.41, 12.92, 25.05], [-7.89, 10.87, 24.83], [-5.31, 6.77, 24.7], [2.63, 3.69, 7.06], [0.17, 2.23, 7.06], [-5.48, 15.67, 6.75], [-7.95, 13.91, 6.75], [-4.95, 16.75, 8.37], [-7.41, 12.83, 8.37], [2.13, 4.82, 8.45], [-5.27, 12.93, 8.45], [2.55, 3.89, 10.11], [0.09, 2.03, 10.11], [-5.43, 15.63, 10.05], [-7.9, 13.94, 10.06], [-4.94, 16.71, 11.73], [-7.4, 12.87, 11.73], [2.16, 4.83, 11.73], [-5.24, 12.92, 11.73], [2.56, 3.9, 13.4], [0.09, 2.01, 13.4], [-5.43, 15.62, 13.4], [-7.9, 13.96, 13.4], [-4.94, 16.71, 15.06], [-7.4, 12.87, 15.06], [2.16, 4.83, 15.06], [-5.24, 12.92, 15.06], [2.56, 3.9, 16.72], [0.09, 2.01, 16.72], [-5.43, 15.62, 16.72], [-7.9, 13.96, 16.72], [-4.94, 16.71, 18.38], [-7.4, 12.87, 18.38], [2.16, 4.83, 18.38], [-5.24, 12.92, 18.38], [2.56, 3.9, 20.04], [0.09, 2.01, 20.04], [-5.43, 15.62, 20.04], [-7.9, 13.96, 20.04], [-4.91, 16.74, 21.66], [-7.42, 12.9, 21.73], [2.14, 4.84, 21.61], [-5.25, 12.92, 21.69], [2.62, 3.94, 23.21], [0.05, 2.09, 23.38], [-5.38, 15.62, 23.29], [-7.92, 14.02, 23.4], [-5.19, 16.76, 24.99], [-7.6, 12.89, 25.08], [2.41, 5.14, 24.62], [-5.33, 12.9, 24.94], [-2.3, 3.69, 7.06], [0.17, 8.14, 7.06], [-0.55, 3.84, 6.75], [1.92, 8.0, 6.75], [-0.01, 4.91, 8.37], [2.46, 6.92, 8.37], [-2.8, 4.82, 8.45], [-0.34, 1.1, 8.45], [-2.38, 3.89, 10.11], [0.09, 7.94, 10.11], [-0.5, 3.8, 10.05], [1.97, 8.03, 10.06], [-0.0, 4.88, 11.73], [2.46, 6.95, 11.73], [-2.77, 4.83, 11.73], [-0.31, 1.09, 11.73], [-2.38, 3.9, 13.4], [0.09, 7.93, 13.4], [-0.5, 3.78, 13.4], [1.97, 8.05, 13.4], [-0.0, 4.88, 15.06], [2.46, 6.95, 15.06], [-2.77, 4.83, 15.06], [-0.31, 1.09, 15.06], [-2.38, 3.9, 16.72], [0.09, 7.93, 16.72], [-0.5, 3.78, 16.72], [1.97, 8.05, 16.72], [-0.0, 4.88, 18.38], [2.46, 6.95, 18.38], [-2.77, 4.83, 18.38], [-0.31, 1.09, 18.38], [-2.38, 3.9, 20.04], [0.09, 7.93, 20.04], [-0.5, 3.78, 20.04], [1.97, 8.05, 20.04], [-0.01, 4.88, 21.73], [2.47, 6.96, 21.73], [-2.79, 4.86, 21.71], [-0.31, 1.12, 21.72], [-2.39, 4.01, 23.41], [0.15, 7.91, 23.38], [-0.49, 3.91, 23.51], [2.03, 8.13, 23.35], [0.47, 4.81, 25.12], [2.43, 7.11, 25.06], [-3.17, 4.87, 24.97], [-0.3, 1.11, 24.99], [-2.87, 4.48, 46.94], [1.48, 7.84, 46.19], [2.68, 3.56, 46.2], [3.35, 6.13, 46.95], [-0.61, 7.59, 44.63], [-0.29, 0.39, 44.64], [-1.42, 4.86, 44.53], [0.67, 2.88, 44.38], [3.18, 5.88, 42.45], [2.25, 3.39, 42.32], [1.03, 7.82, 42.32], [-3.05, 4.62, 42.21], [0.65, 3.14, 40.23], [-1.45, 4.86, 40.12], [-0.2, 0.42, 40.12], [-0.53, 7.35, 40.0], [-2.99, 4.4, 38.03], [1.02, 7.82, 37.91], [2.27, 3.38, 37.91], [3.12, 6.1, 37.8], [-0.59, 7.58, 35.82], [-0.21, 0.42, 35.71], [-1.43, 4.86, 35.71], [0.71, 2.92, 35.59], [3.17, 5.88, 33.62], [2.25, 3.39, 33.5], [1.03, 7.82, 33.5], [-3.05, 4.62, 33.39], [0.67, 3.31, 31.44], [-1.51, 4.79, 31.27], [-0.2, 0.62, 31.26], [-0.62, 7.28, 31.21], [-3.22, 4.26, 29.28], [0.9, 7.67, 29.11], [-6.91, 15.23, 29.72], [3.14, 6.23, 28.89], [-0.76, 7.16, 26.92], [-0.29, 1.44, 26.98], [-2.03, 4.33, 26.73], [1.68, 2.98, 27.26], [-5.34, 13.36, 46.94], [-5.92, 10.8, 46.19], [-4.72, 6.52, 46.2], [-4.05, 9.09, 46.95], [-8.01, 10.54, 44.63], [-2.76, 9.26, 44.64], [-3.89, 13.74, 44.53], [-1.8, 11.76, 44.38], [-4.22, 8.84, 42.45], [-5.15, 6.34, 42.32], [-6.37, 10.78, 42.32], [-5.52, 13.5, 42.21], [-1.82, 12.02, 40.23], [-3.92, 13.73, 40.12], [-2.67, 9.3, 40.12], [-7.93, 10.31, 40.0], [-5.46, 13.27, 38.03], [-6.38, 10.78, 37.91], [-5.13, 6.34, 37.91], [-4.29, 9.06, 37.8], [-7.99, 10.54, 35.82], [-2.68, 9.3, 35.71], [-3.9, 13.73, 35.71], [-1.76, 11.79, 35.59], [-4.23, 8.83, 33.62], [-5.15, 6.34, 33.5], [-6.37, 10.78, 33.5], [-5.52, 13.5, 33.39], [-1.97, 11.97, 31.69], [-3.9, 13.84, 31.3], [-2.7, 9.26, 31.28], [-7.94, 10.43, 31.1], [-4.71, 12.79, 28.97], [-6.44, 10.77, 28.91], [-5.14, 6.27, 29.58], [-4.36, 8.89, 28.97], [-7.15, 9.7, 26.56], [-2.42, 9.28, 27.22], [-5.24, 14.33, 26.63], [-2.23, 11.81, 27.73]], "largest_force_eV_per_A": 0.059}, "notes_on_the_results": {"known_limit": "Under ScAlN₂(100), the ordered cell's planes have unlike shares of its two mixed elements, where a random alloy's are alike. So the bare levels and the values there belong to that ordering and ending, and needn't be the alloy's. Our DFT code often warns that a k-mesh, which is shifted off Γ, lacks the crystal's symmetry. For 107 bulk crystals with that warning, the HSE06 gaps were within 0.1 eV of VASP's. Its effect on the slabs is untested.", "warnings": ["Alone, the slab of ScAlN₂ has states deep in its gap, as a face that isn't fully reconstructed does. Its bare levels, the dipole and the work may therefore be far from a real surface's.", "r²SCAN all but closes ZnSnSb₂'s gap, so its edges are less sure.", "The joined cell has rearranged, moving an atom of Sn in ZnSnSb₂ by 1.5 Å, and another search could end elsewhere."]}, "run_times": ["structure search with the learned potential PET-MAD and D3 (272 atoms): 785 s on 16 vCPUs (AMD EPYC).", "r²SCAN+rVV10 potentials and edges of a bulk crystal in our DFT code, 2 runs (8 atoms): 4 to 10 s each on 16 vCPUs (AMD EPYC).", "HSE06 band edges of a bulk crystal in our DFT code, 2 runs (8 atoms): 5 to 34 s each on 16 vCPUs (AMD EPYC, Intel Xeon).", "r²SCAN+rVV10 relaxation of a slab in our DFT code, 5 runs (80 to 272 atoms): 101 to 3,307 s each on 16 vCPUs (AMD EPYC, Intel Xeon).", "r²SCAN+rVV10 single point of a slab in our DFT code, 2 runs (272 atoms): 334 to 487 s each on 60 vCPUs (AMD EPYC).", "r²SCAN+rVV10 single point of a slab in our DFT code, 3 runs (80 to 192 atoms): 131 to 183 s each on 16 vCPUs (AMD EPYC, Intel Xeon).", "r²SCAN+rVV10 relaxation of a slab in our DFT code, 2 runs (272 atoms): 4,666 to 7,066 s each on 16 vCPUs (AMD EPYC)."]}